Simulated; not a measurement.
{"series": "The 180° wall on (10-10), the zigzag inversion boundary IDB*, in AlN, with C in place of N, with a charge of −1, at (0.667, 0.333, 0) of the non-polar parent's cell", "what_changes": "the biaxial strain", "about": "These values are gathered from the members' own records, and the series may have further members that aren't given here. A pair of members is compared in the methods that have both. The methods disagree on it if two put it in opposite orders, each by more than any stated margin, and it's otherwise too close to tell if one is within that margin. Signs are counted likewise. A percentage is null where the mean size is within the margin. Agreement between methods doesn't show that they're right.", "quantities": [{"quantity": "the defect's binding energy to the wall, in eV", "methods_and_checks": ["Plane-wave PAW DFT at 0 K in the DFT code. The structures are r²SCAN+rVV10's, and the other methods are single points on those, scaled to their own lattices. No measured binding energy was found. In cells of 1.5 to 2.25 times the area, those of 54 cases in wurtzites changed on average by 7% of their mean size (one more took another form), three in PbTiO₃ by 27% and nine in HfO₂ by 23%."], "members": [{"member": "−2%", "r²SCAN+rVV10": 0.041, "r²SCAN": 0.041, "PBEsol": 0.029, "LDA": 0.032, "HSE06": 0.036}, {"member": "0%", "r²SCAN+rVV10": 0.034, "r²SCAN": 0.035, "PBEsol": 0.026, "LDA": 0.029, "HSE06": 0.031}, {"member": "+2%", "r²SCAN+rVV10": 0.032, "r²SCAN": 0.032, "PBEsol": 0.026, "LDA": 0.027, "HSE06": 0.029}, {"member": "+4%", "r²SCAN+rVV10": 0.049, "r²SCAN": 0.042, "PBEsol": 0.054, "LDA": 0.058, "HSE06": 0.044}], "agreement": {"margin": 0.02, "all methods": {"on_each_member's_sign": {"agree": 4, "disagree": 0}, "on_each_pair's_order": {"agree": 0, "disagree": 0, "too_close_to_tell": 6}}, "r²SCAN against r²SCAN+rVV10": {"on_each_member's_sign": {"agree": 4, "disagree": 0}, "on_each_pair's_order": {"agree": 0, "disagree": 0, "too_close_to_tell": 6}, "mean_difference": -0.0015, "mean_absolute_difference_as_percent_of_the_mean_size": 5.1, "mean_absolute_difference_in_changes_between_members_as_percent_of_their_mean_size": null}, "PBEsol against r²SCAN+rVV10": {"on_each_member's_sign": {"agree": 4, "disagree": 0}, "on_each_pair's_order": {"agree": 0, "disagree": 0, "too_close_to_tell": 6}, "mean_difference": -0.00525, "mean_absolute_difference_as_percent_of_the_mean_size": 19.9, "mean_absolute_difference_in_changes_between_members_as_percent_of_their_mean_size": null}, "LDA against r²SCAN+rVV10": {"on_each_member's_sign": {"agree": 4, "disagree": 0}, "on_each_pair's_order": {"agree": 0, "disagree": 0, "too_close_to_tell": 6}, "mean_difference": -0.0025, "mean_absolute_difference_as_percent_of_the_mean_size": 17.9, "mean_absolute_difference_in_changes_between_members_as_percent_of_their_mean_size": null}, "HSE06 against r²SCAN+rVV10": {"on_each_member's_sign": {"agree": 4, "disagree": 0}, "on_each_pair's_order": {"agree": 0, "disagree": 0, "too_close_to_tell": 6}, "mean_difference": -0.004, "mean_absolute_difference_as_percent_of_the_mean_size": 10.3, "mean_absolute_difference_in_changes_between_members_as_percent_of_their_mean_size": null}}}, {"quantity": "the barrier of the step through the defect, as the mean of its two directions, less the clean wall's, in eV", "methods_and_checks": ["Plane-wave PAW DFT at 0 K in the DFT code. The structures are r²SCAN+rVV10's, and the other methods are single points on those, scaled to their own lattices. These barriers are for a periodic cell, and none has been checked against a measurement. In AlN eight defects' effects on one changed by 100% of their mean size, on average, in a cell of twice the area. The wall was held flat, so that all the rows of atoms in one plane reverse together. A wall that moves row by row meets lower barriers."], "members": [{"member": "−2%", "r²SCAN+rVV10": -0.151, "r²SCAN": -0.151, "PBEsol": -0.143, "LDA": -0.152, "HSE06": -0.151}, {"member": "0%", "r²SCAN+rVV10": -0.133, "r²SCAN": -0.133, "PBEsol": -0.125, "LDA": -0.132, "HSE06": -0.133}, {"member": "+2%", "r²SCAN+rVV10": -0.12, "r²SCAN": -0.12, "PBEsol": -0.113, "LDA": -0.117, "HSE06": -0.12}, {"member": "+4%", "r²SCAN+rVV10": -0.108, "r²SCAN": -0.109, "PBEsol": -0.101, "LDA": -0.103, "HSE06": -0.108}], "agreement": {"margin": 0.02, "all methods": {"on_each_member's_sign": {"agree": 4, "disagree": 0}, "on_each_pair's_order": {"agree": 3, "disagree": 0, "too_close_to_tell": 3}}, "r²SCAN against r²SCAN+rVV10": {"on_each_member's_sign": {"agree": 4, "disagree": 0}, "on_each_pair's_order": {"agree": 3, "disagree": 0, "too_close_to_tell": 3}, "mean_difference": -0.00025, "mean_absolute_difference_as_percent_of_the_mean_size": 0.2, "mean_absolute_difference_in_changes_between_members_as_percent_of_their_mean_size": 2.1}, "PBEsol against r²SCAN+rVV10": {"on_each_member's_sign": {"agree": 4, "disagree": 0}, "on_each_pair's_order": {"agree": 3, "disagree": 0, "too_close_to_tell": 3}, "mean_difference": 0.0075, "mean_absolute_difference_as_percent_of_the_mean_size": 5.9, "mean_absolute_difference_in_changes_between_members_as_percent_of_their_mean_size": 2.8}, "LDA against r²SCAN+rVV10": {"on_each_member's_sign": {"agree": 4, "disagree": 0}, "on_each_pair's_order": {"agree": 3, "disagree": 0, "too_close_to_tell": 3}, "mean_difference": 0.002, "mean_absolute_difference_as_percent_of_the_mean_size": 2.0, "mean_absolute_difference_in_changes_between_members_as_percent_of_their_mean_size": 14.1}, "HSE06 against r²SCAN+rVV10": {"on_each_member's_sign": {"agree": 4, "disagree": 0}, "on_each_pair's_order": {"agree": 3, "disagree": 0, "too_close_to_tell": 3}, "mean_difference": 0.0, "mean_absolute_difference_as_percent_of_the_mean_size": 0.0, "mean_absolute_difference_in_changes_between_members_as_percent_of_their_mean_size": 0.0}}}, {"quantity": "the highest climb to pass the defect, in the harder direction, less the clean wall's barrier, in eV", "methods_and_checks": ["Plane-wave PAW DFT at 0 K in the DFT code. The structures are r²SCAN+rVV10's, and the other methods are single points on those, scaled to their own lattices. These barriers are for a periodic cell, and none has been checked against a measurement. In AlN eight defects' effects on one changed by 100% of their mean size, on average, in a cell of twice the area. The wall was held flat, so that all the rows of atoms in one plane reverse together. A wall that moves row by row meets lower barriers."], "members": [{"member": "−2%", "r²SCAN+rVV10": 0.095, "r²SCAN": 0.094, "PBEsol": 0.084, "LDA": 0.089, "HSE06": 0.09}, {"member": "0%", "r²SCAN+rVV10": 0.084, "r²SCAN": 0.084, "PBEsol": 0.077, "LDA": 0.079, "HSE06": 0.081}, {"member": "+2%", "r²SCAN+rVV10": 0.075, "r²SCAN": 0.075, "PBEsol": 0.068, "LDA": 0.07, "HSE06": 0.073}, {"member": "+4%", "r²SCAN+rVV10": 0.084, "r²SCAN": 0.077, "PBEsol": 0.087, "LDA": 0.091, "HSE06": 0.079}], "agreement": {"margin": 0.02, "all methods": {"on_each_member's_sign": {"agree": 4, "disagree": 0}, "on_each_pair's_order": {"agree": 0, "disagree": 0, "too_close_to_tell": 6}}, "r²SCAN against r²SCAN+rVV10": {"on_each_member's_sign": {"agree": 4, "disagree": 0}, "on_each_pair's_order": {"agree": 0, "disagree": 0, "too_close_to_tell": 6}, "mean_difference": -0.002, "mean_absolute_difference_as_percent_of_the_mean_size": 2.4, "mean_absolute_difference_in_changes_between_members_as_percent_of_their_mean_size": null}, "PBEsol against r²SCAN+rVV10": {"on_each_member's_sign": {"agree": 4, "disagree": 0}, "on_each_pair's_order": {"agree": 0, "disagree": 0, "too_close_to_tell": 6}, "mean_difference": -0.0055, "mean_absolute_difference_as_percent_of_the_mean_size": 8.3, "mean_absolute_difference_in_changes_between_members_as_percent_of_their_mean_size": null}, "LDA against r²SCAN+rVV10": {"on_each_member's_sign": {"agree": 4, "disagree": 0}, "on_each_pair's_order": {"agree": 0, "disagree": 0, "too_close_to_tell": 6}, "mean_difference": -0.00225, "mean_absolute_difference_as_percent_of_the_mean_size": 6.8, "mean_absolute_difference_in_changes_between_members_as_percent_of_their_mean_size": null}, "HSE06 against r²SCAN+rVV10": {"on_each_member's_sign": {"agree": 4, "disagree": 0}, "on_each_pair's_order": {"agree": 0, "disagree": 0, "too_close_to_tell": 6}, "mean_difference": -0.00375, "mean_absolute_difference_as_percent_of_the_mean_size": 4.4, "mean_absolute_difference_in_changes_between_members_as_percent_of_their_mean_size": null}}}]}